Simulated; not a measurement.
{"series": "Paramagnetic pairs with N on a site of O in Hf₀.₅Zr₀.₅O₂ in hafnia's polar orthorhombic form, with Hf and Zr in alternate (001) planes, at the charge -1", "what_changes": "its partner (a small v is a vacancy)", "about": "These values are gathered from the members' own records, and the series may have further members that aren't given here. A pair of members is compared in the methods that have both. The methods disagree on it if two put it in opposite orders, each by more than any stated margin, and it's otherwise too close to tell if one is within that margin. Signs are counted likewise. A percentage is null where the mean size is within the margin. Agreement between methods doesn't show that they're right.", "quantities": [{"quantity": "the principal hyperfine coupling of ¹⁷⁷Hf, for the shell and along the axis where it's largest in HSE06, in MHz", "methods_and_checks": ["These are calculated by DFT in VASP, in HSE06, a dielectric-dependent PBE0, r²SCAN and PBEsol, all at HSE06's static structure, with no spin–orbit coupling. Even in the hybrids, a small isotropic part can be off by tens of per cent or more for that reason, as each record's tests on radicals show. Each cell has one k-point. For the same spin density a coupling goes as 1/S. Against measured couplings, HSE06's median error in size was 7% for nuclei other than transition-metal guests' own, which passed our check, and 39% for those, which missed it: d³ and d⁵ ions were too small, and the d⁷ and d⁸ ions of Co, Ni and Cu too large."], "members": [{"member": "Al_Hf, S = 1/2", "note": "on site 2 of O's 4 kinds (2 Hf and 1 Zr at a mean 2.11 Å in the crystal); a small coupling of Zr is rough; never the lowest charge", "HSE06": -21.8, "DD-PBE0": -20.9, "r²SCAN": -23.4, "PBEsol": -17.9}, {"member": "Al_Zr, S = 1/2", "note": "on site 1 of O's 4 kinds (1 Hf and 2 Zr at a mean 2.11 Å in the crystal); a small coupling of Zr is rough", "HSE06": -22.0, "DD-PBE0": -21.2, "r²SCAN": -24.2, "PBEsol": -17.8}, {"member": "F_O, S = 1/2", "note": "on site 1 of O's 4 kinds (1 Hf and 2 Zr at a mean 2.11 Å in the crystal) and site 4 of O's 4 kinds (2 Hf and 2 Zr at a mean 2.19 Å in the crystal); a small coupling of Zr is rough; the PAW file's error in its metal's a is large", "HSE06": 26.5, "DD-PBE0": 26.7, "r²SCAN": 22.4, "PBEsol": 24.7}, {"member": "Ga_Hf, S = 1/2", "note": "on site 2 of O's 4 kinds (2 Hf and 1 Zr at a mean 2.11 Å in the crystal); a small coupling of Zr is rough; never the lowest charge", "HSE06": -21.5, "DD-PBE0": -20.8, "r²SCAN": -23.3, "PBEsol": -17.9}, {"member": "N_O, S = 1/2", "note": "on site 2 of O's 4 kinds (2 Hf and 1 Zr at a mean 2.11 Å in the crystal) and site 3 of O's 4 kinds (2 Hf and 2 Zr at a mean 2.19 Å in the crystal); a small coupling of Zr is rough; never the lowest charge", "HSE06": -27.0, "DD-PBE0": -26.1, "r²SCAN": -30.4, "PBEsol": -22.1}, {"member": "Ta_Hf, S = 1/2", "note": "on site 3 of O's 4 kinds (2 Hf and 2 Zr at a mean 2.19 Å in the crystal); a small coupling of Zr is rough; the PAW file's error in its metal's a is large", "HSE06": 4.01, "DD-PBE0": 3.88, "r²SCAN": 3.15, "PBEsol": 1.97}, {"member": "W_Hf, S = 1", "note": "on site 3 of O's 4 kinds (2 Hf and 2 Zr at a mean 2.19 Å in the crystal); a small coupling of Zr is rough; the PAW file's error in its metal's a is large", "HSE06": 14.7, "DD-PBE0": 14.9, "r²SCAN": 14.2, "PBEsol": 15.6}], "agreement": {"margin": 1.0, "all methods": {"on_each_member's_sign": {"agree": 7, "disagree": 0}, "on_each_pair's_order": {"agree": 18, "disagree": 0, "too_close_to_tell": 3}}, "DD-PBE0 against HSE06": {"on_each_member's_sign": {"agree": 7, "disagree": 0}, "on_each_pair's_order": {"agree": 18, "disagree": 0, "too_close_to_tell": 3}, "mean_difference": 0.51, "mean_absolute_difference_as_percent_of_the_mean_size": 2.8, "mean_absolute_difference_in_changes_between_members_as_percent_of_their_mean_size": 2.0}, "r²SCAN against HSE06": {"on_each_member's_sign": {"agree": 7, "disagree": 0}, "on_each_pair's_order": {"agree": 18, "disagree": 0, "too_close_to_tell": 3}, "mean_difference": -2.07, "mean_absolute_difference_as_percent_of_the_mean_size": 10.5, "mean_absolute_difference_in_changes_between_members_as_percent_of_their_mean_size": 6.3}, "PBEsol against HSE06": {"on_each_member's_sign": {"agree": 7, "disagree": 0}, "on_each_pair's_order": {"agree": 18, "disagree": 0, "too_close_to_tell": 3}, "mean_difference": 1.95, "mean_absolute_difference_as_percent_of_the_mean_size": 15.5, "mean_absolute_difference_in_changes_between_members_as_percent_of_their_mean_size": 13.8}}}, {"quantity": "the principal hyperfine coupling of ¹⁷O, for the shell and along the axis where it's largest in HSE06, in MHz", "methods_and_checks": ["These are calculated by DFT in VASP, in HSE06, a dielectric-dependent PBE0, r²SCAN and PBEsol, all at HSE06's static structure, with no spin–orbit coupling. Even in the hybrids, a small isotropic part can be off by tens of per cent or more for that reason, as each record's tests on radicals show. Each cell has one k-point. For the same spin density a coupling goes as 1/S. Against measured couplings, HSE06's median error in size was 7% for nuclei other than transition-metal guests' own, which passed our check, and 39% for those, which missed it: d³ and d⁵ ions were too small, and the d⁷ and d⁸ ions of Co, Ni and Cu too large."], "members": [{"member": "Al_Hf, S = 1/2", "note": "on site 2 of O's 4 kinds (2 Hf and 1 Zr at a mean 2.11 Å in the crystal); a small coupling of Zr is rough; never the lowest charge", "HSE06": -29.6, "DD-PBE0": -29.7, "r²SCAN": -33.9, "PBEsol": -31.4}, {"member": "Al_Zr, S = 1/2", "note": "on site 1 of O's 4 kinds (1 Hf and 2 Zr at a mean 2.11 Å in the crystal); a small coupling of Zr is rough", "HSE06": -27.5, "DD-PBE0": -27.5, "r²SCAN": -31.6, "PBEsol": -29.2}, {"member": "F_O, S = 1/2", "note": "on site 1 of O's 4 kinds (1 Hf and 2 Zr at a mean 2.11 Å in the crystal) and site 4 of O's 4 kinds (2 Hf and 2 Zr at a mean 2.19 Å in the crystal); a small coupling of Zr is rough; the PAW file's error in its metal's a is large", "HSE06": -15.2, "DD-PBE0": -15.1, "r²SCAN": -19.8, "PBEsol": -11.4}, {"member": "Ga_Hf, S = 1/2", "note": "on site 2 of O's 4 kinds (2 Hf and 1 Zr at a mean 2.11 Å in the crystal); a small coupling of Zr is rough; never the lowest charge", "HSE06": -30.5, "DD-PBE0": -30.5, "r²SCAN": -34.9, "PBEsol": -32.7}, {"member": "N_O, S = 1/2", "note": "on site 2 of O's 4 kinds (2 Hf and 1 Zr at a mean 2.11 Å in the crystal) and site 3 of O's 4 kinds (2 Hf and 2 Zr at a mean 2.19 Å in the crystal); a small coupling of Zr is rough; never the lowest charge", "HSE06": -28.4, "DD-PBE0": -28.3, "r²SCAN": -31.9, "PBEsol": -28.6}, {"member": "Ta_Hf, S = 1/2", "note": "on site 3 of O's 4 kinds (2 Hf and 2 Zr at a mean 2.19 Å in the crystal); a small coupling of Zr is rough; the PAW file's error in its metal's a is large", "HSE06": -8.45, "DD-PBE0": -8.56, "r²SCAN": -12.2, "PBEsol": -7.59}, {"member": "W_Hf, S = 1", "note": "on site 3 of O's 4 kinds (2 Hf and 2 Zr at a mean 2.19 Å in the crystal); a small coupling of Zr is rough; the PAW file's error in its metal's a is large", "HSE06": 6.73, "DD-PBE0": 6.51, "r²SCAN": 2.07, "PBEsol": 6.55}], "agreement": {"margin": 1.0, "all methods": {"on_each_member's_sign": {"agree": 7, "disagree": 0}, "on_each_pair's_order": {"agree": 19, "disagree": 0, "too_close_to_tell": 2}}, "DD-PBE0 against HSE06": {"on_each_member's_sign": {"agree": 7, "disagree": 0}, "on_each_pair's_order": {"agree": 19, "disagree": 0, "too_close_to_tell": 2}, "mean_difference": -0.0329, "mean_absolute_difference_as_percent_of_the_mean_size": 0.4, "mean_absolute_difference_in_changes_between_members_as_percent_of_their_mean_size": 0.9}, "r²SCAN against HSE06": {"on_each_member's_sign": {"agree": 7, "disagree": 0}, "on_each_pair's_order": {"agree": 19, "disagree": 0, "too_close_to_tell": 2}, "mean_difference": -4.19, "mean_absolute_difference_as_percent_of_the_mean_size": 20.0, "mean_absolute_difference_in_changes_between_members_as_percent_of_their_mean_size": 3.3}, "PBEsol against HSE06": {"on_each_member's_sign": {"agree": 7, "disagree": 0}, "on_each_pair's_order": {"agree": 19, "disagree": 0, "too_close_to_tell": 2}, "mean_difference": -0.203, "mean_absolute_difference_as_percent_of_the_mean_size": 7.3, "mean_absolute_difference_in_changes_between_members_as_percent_of_their_mean_size": 14.9}}}, {"quantity": "the principal hyperfine coupling of ⁹¹Zr, for the shell and along the axis where it's largest in HSE06, in MHz", "methods_and_checks": ["These are calculated by DFT in VASP, in HSE06, a dielectric-dependent PBE0, r²SCAN and PBEsol, all at HSE06's static structure, with no spin–orbit coupling. Even in the hybrids, a small isotropic part can be off by tens of per cent or more for that reason, as each record's tests on radicals show. Each cell has one k-point. For the same spin density a coupling goes as 1/S. Against measured couplings, HSE06's median error in size was 7% for nuclei other than transition-metal guests' own, which passed our check, and 39% for those, which missed it: d³ and d⁵ ions were too small, and the d⁷ and d⁸ ions of Co, Ni and Cu too large."], "members": [{"member": "Al_Hf, S = 1/2", "note": "on site 2 of O's 4 kinds (2 Hf and 1 Zr at a mean 2.11 Å in the crystal); a small coupling of Zr is rough; never the lowest charge", "HSE06": 10.2, "DD-PBE0": 10.2, "r²SCAN": 10.8, "PBEsol": 7.21}, {"member": "Al_Zr, S = 1/2", "note": "on site 1 of O's 4 kinds (1 Hf and 2 Zr at a mean 2.11 Å in the crystal); a small coupling of Zr is rough", "HSE06": 12.3, "DD-PBE0": 11.4, "r²SCAN": 12.7, "PBEsol": 9.97}, {"member": "F_O, S = 1/2", "note": "on site 1 of O's 4 kinds (1 Hf and 2 Zr at a mean 2.11 Å in the crystal) and site 4 of O's 4 kinds (2 Hf and 2 Zr at a mean 2.19 Å in the crystal); a small coupling of Zr is rough; the PAW file's error in its metal's a is large", "HSE06": 105.0, "DD-PBE0": 107.0, "r²SCAN": 89.5, "PBEsol": 70.2}, {"member": "Ga_Hf, S = 1/2", "note": "on site 2 of O's 4 kinds (2 Hf and 1 Zr at a mean 2.11 Å in the crystal); a small coupling of Zr is rough; never the lowest charge", "HSE06": 11.2, "DD-PBE0": 10.5, "r²SCAN": 11.9, "PBEsol": 8.44}, {"member": "N_O, S = 1/2", "note": "on site 2 of O's 4 kinds (2 Hf and 1 Zr at a mean 2.11 Å in the crystal) and site 3 of O's 4 kinds (2 Hf and 2 Zr at a mean 2.19 Å in the crystal); a small coupling of Zr is rough; never the lowest charge", "HSE06": 14.5, "DD-PBE0": 13.7, "r²SCAN": 14.8, "PBEsol": 12.9}, {"member": "Ta_Hf, S = 1/2", "note": "on site 3 of O's 4 kinds (2 Hf and 2 Zr at a mean 2.19 Å in the crystal); a small coupling of Zr is rough; the PAW file's error in its metal's a is large", "HSE06": -13.2, "DD-PBE0": -13.2, "r²SCAN": -11.2, "PBEsol": -12.3}, {"member": "W_Hf, S = 1", "note": "on site 3 of O's 4 kinds (2 Hf and 2 Zr at a mean 2.19 Å in the crystal); a small coupling of Zr is rough; the PAW file's error in its metal's a is large", "HSE06": -10.2, "DD-PBE0": -9.66, "r²SCAN": -8.29, "PBEsol": -9.74}], "agreement": {"margin": 1.0, "all methods": {"on_each_member's_sign": {"agree": 7, "disagree": 0}, "on_each_pair's_order": {"agree": 19, "disagree": 0, "too_close_to_tell": 2}}, "DD-PBE0 against HSE06": {"on_each_member's_sign": {"agree": 7, "disagree": 0}, "on_each_pair's_order": {"agree": 19, "disagree": 0, "too_close_to_tell": 2}, "mean_difference": 0.02, "mean_absolute_difference_as_percent_of_the_mean_size": 2.8, "mean_absolute_difference_in_changes_between_members_as_percent_of_their_mean_size": 3.0}, "r²SCAN against HSE06": {"on_each_member's_sign": {"agree": 7, "disagree": 0}, "on_each_pair's_order": {"agree": 19, "disagree": 0, "too_close_to_tell": 2}, "mean_difference": -1.37, "mean_absolute_difference_as_percent_of_the_mean_size": 12.1, "mean_absolute_difference_in_changes_between_members_as_percent_of_their_mean_size": 13.8}, "PBEsol against HSE06": {"on_each_member's_sign": {"agree": 7, "disagree": 0}, "on_each_pair's_order": {"agree": 20, "disagree": 0, "too_close_to_tell": 1}, "mean_difference": -6.16, "mean_absolute_difference_as_percent_of_the_mean_size": 26.0, "mean_absolute_difference_in_changes_between_members_as_percent_of_their_mean_size": 28.4}}}]}